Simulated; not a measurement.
{"reaction": "SiH2I2 + TiCl4 → SiHClI2 + TiHCl3", "what": "Exchange of ligands in the gas: H on Si changes places with Cl on the Ti of TiCl4.", "about": "One reaction of two uncharged molecules in the gas. The first is a precursor for atomic layer or chemical vapour deposition, a fragment of one or the product of its earlier exchanges, and the other a co-reactant, etchant, by-product or radical that it may meet. Such reactions run where doses overlap, and are only analogues of those on a surface. The reaction was listed by rule, so the same pair may react faster in another way, and its molecules may never have been made. Each is taken as a monomer, though some, such as BH3 and many of Al's, dimerise. Formulas show which atoms are joined, and no multiple bonds.", "method": {"program": "PySCF 2.15.1, in Gaussian basis sets with density fitting. Elements beyond Kr have scalar-relativistic core potentials, and lighter ones no relativity.", "search": "The learned potential OrbMol-v2 searched each molecule's shapes, conformers and spins. It sought the path from random guesses with the bonds half made, and by drawing the free molecules together, and followed each saddle down on both sides. Isomers of one complex are taken to interconvert freely.", "structures": "The lowest few forms of each molecule and the lowest path's saddles were relaxed in ωB97X-D3(BJ), in def2-TZVP with def2-SVP on C and H. So were that path's intermediates, and the reactants' complex and the deepest one where the potential binds them by over 34 kJ/mol, in one whole spin. That functional also gave the harmonic vibrations (by finite differences), the dipoles, the Mayer bond orders and the Hirshfeld charges, whose free atoms are spherical, spin-restricted Hartree–Fock ones.", "energies": "Single points on those structures in def2-TZVPD, with no counterpoise correction. ωB97M-V is the main method, and each molecule has the spin that is lowest in it. Open shells are unrestricted, and so is a singlet saddle, pair's complex or molecule with a partly filled d shell, where ωB97X-D3(BJ) finds that lower. Those states were tested for stability only in that functional, from which the others start. The d⁰ molecules of Cr, Ru and Os were tested too, unless a doubt says otherwise, but are taken as open shells only where all four functionals prefer that by 8 kJ/mol or more, since exact exchange favours it. Other singlet molecules are restricted and untested. r²SCAN has no exact exchange, and usually puts barriers too low. Spin–orbit coupling is left out, but for the levels of free O, OH and halogen atoms, which are from separate first-order PBE0 runs in our DFT code.", "CCSD(T)": "On restricted Hartree–Fock orbitals with a frozen core, in def2-TZVPP, plus MP2's change on going to def2-QZVPP. It isn't extrapolated to a complete basis. Transition metals' outer s and p shells, and the d shells of Ga to Br and In to I, are correlated in these valence bases with no counterpoise correction, which overbinds their saddles and complexes (by up to 26 kJ/mol, or 39%, in a few tests in MP2).", "thermal_terms": "Ideal gases at 1 bar, of rigid rotors with unscaled harmonic vibrations, each in one conformer. The entropy of modes under about 100 cm⁻¹ is damped by Grimme's formula. All the methods share these terms.", "rates": "Transition-state theory from the free reactants over each saddle, with Eckart's tunnelling. That is in series with their meeting, as hard spheres 5 Å across, and with the products' parting, by detailed balance with such a meeting (or for a single product, with its falling apart at kT/h). They're forward rates, in the limit of high pressure, with any complex in a steady state. An error of 10 kJ/mol changes one eightfold at 300 °C. The shared entropies' error can be tenfold too, and isn't in the spread."}, "known_errors": ["Against measurements on small molecules, ωB97M-V missed three of our five marks. Its reaction enthalpies are off by 7 kJ/mol on average (8%) in 27 cases with no transition metal, which passed, and by 20 (24%) in 14 with one, which missed. Its 16 rates of abstraction are off threefold on average, which passed. Its 12 other rates are off twentyfold, and their changes between like cases by 106%, which missed. The worst are its only two of transition metals: Ti(NMe2)4 with NH3 is ten million times too slow, for no known reason, and Fe(CO)4 with H2, which changes spin, 20,000 times too fast. Its 20 activation energies are off by 7 kJ/mol (42%), which missed. In that order CCSD(T), which lacks that Ti case, is off by 6%, 16%, elevenfold, eightfold and 21%. Four more cases have no calculated rate. Nearly all the rates are of silanes and germanes, and none is of Mo, W, Ru, Rh or Ir, nor of an exchange between centres, a silylation, an addition to an oxo or a transfer of O.", "In 47 random cases with a rate, most of them small, a separate search from other random starts gave one over ten times higher in 1 (2%), by 300,000 times, and over ten times lower in 2.", "DFT refines only the potential's lowest saddle for a stage, unless that fails. "], "molecules": {"SiH2I2": {"spin": "singlet", "reacting_bonds": ["Si–H 1.48 Å, order 0.94"], "charges_e": ["Si +0.24"], "dipole_D": 0.84, "symmetry_number": 2}, "TiCl4": {"spin": "singlet", "reacting_bonds": ["Ti–Cl 2.16 Å, order 1.20"], "dipole_D": 0.0, "symmetry_number": 12}, "SiHClI2": {"spin": "singlet", "reacting_bonds": ["Si–Cl 2.03 Å, order 1.21"], "charges_e": ["Si +0.25"], "dipole_D": 0.63, "symmetry_number": 1}, "TiHCl3": {"spin": "singlet", "reacting_bonds": ["Ti–H 1.65 Å, order 0.97"], "dipole_D": 0.0, "symmetry_number": 3}}, "reaction_enthalpy_at_298_K_kJ_mol": {"ωB97M-V": 71.6, "PW6B95-D3(BJ)": 84.6, "PBE0-D3(BJ)": 86.1, "r²SCAN-D4": 97.0, "CCSD(T)": 86.4, "range": "25.4 kJ/mol, 30% of their mean size", "signs": "agree"}, "of_which_zero_point_kJ_mol": -4.0, "reaction_entropy_at_298_K_J_mol_K": 20.9, "ωB97M-V_reaction_free_energy_at_1_bar_kJ_mol": {"100 °C": 63.8, "200 °C": 61.7, "300 °C": 59.6, "400 °C": 57.5}, "paths": [{"whole_spin": "singlet", "tries": 192, "path": "The lowest found. A lower one may exist.", "stages": [{"saddle_between": "the reactants' complex and an intermediate with both the old and the new bonds, by descents in DFT", "imaginary_mode_cm-1": "60i", "enthalpy_over_the_free_reactants_at_298_K_kJ_mol": {"ωB97M-V": 110.6, "PW6B95-D3(BJ)": 95.4, "PBE0-D3(BJ)": 91.9, "r²SCAN-D4": 101.1, "CCSD(T)": 104.8, "range": "18.7 kJ/mol, 19% of their mean size", "signs": "agree"}, "of_which_zero_point_kJ_mol": 4.0, "entropy_at_298_K_J_mol_K": -167.4, "parting": ["Si–H 1.59 Å, order 0.47", "Ti–Cl 2.38 Å, order 0.67"], "forming": ["Si–Cl 2.30 Å, order 0.66", "Ti–H 1.80 Å, order 0.43"], "other_bonds_between_the_two": ["Si–Ti 3.05 Å, order 0.21"], "charge_on_the_first_reactants_atoms_e": -0.05, "structure_Å": "I 0.00 0.00 0.00; Si -0.43 -0.77 -2.25; H -1.74 -0.16 -2.54; H 0.77 -1.79 -2.08; I 0.86 0.19 -4.07; Ti 0.72 -3.59 -2.00; Cl -0.07 -5.45 -1.18; Cl 2.36 -3.15 -0.66; Cl -1.50 -2.80 -2.32; Cl 1.49 -3.94 -3.96"}]}], "rates": {"°C": [100, 200, 300, 400], "log10_rate_constant_cm3_per_molecule_and_s": {"ωB97M-V": [-30.8, -27.5, -25.3, -23.8], "PW6B95-D3(BJ)": [-28.7, -25.8, -23.9, -22.6], "PBE0-D3(BJ)": [-28.2, -25.4, -23.6, -22.3], "r²SCAN-D4": [-29.5, -26.4, -24.5, -23.1], "CCSD(T)": [-30.0, -26.8, -24.8, -23.3], "range": [2.6, 2.1, 1.7, 1.5]}, "ωB97M-V_log10_chance_per_collision": [-21.1, -17.9, -15.7, -14.2], "ωB97M-V_limited_at_300_°C_by": "a saddle", "ωB97M-V_tunnelling_factor_at_the_highest_saddle": [1.0, 1.0, 1.0, 1.0]}, "doubts": ["Some of these results are doubtful; see the notes after them."], "notes_on_the_results": {"doubts": ["In DFT the singlet path stops at an intermediate, and the rest of the way wasn't followed, so a higher saddle may have been missed."]}, "run_times": ["search over shapes, conformers and spins, with the learned potential OrbMol-v2, 4 runs (5 atoms): 13 to 32 s each on 4 vCPUs (AMD EPYC, Intel Xeon).", "ωB97X-D3(BJ) relaxations and vibrations, and single points in four functionals, in PySCF (5 atoms): 118 s on 4 vCPUs (AMD EPYC).", "ωB97X-D3(BJ) relaxations and vibrations, and single points in four functionals, in PySCF, 3 runs (5 atoms): 83 to 186 s each on 8 vCPUs (AMD EPYC, Intel Xeon).", "search for a reaction's path, with the learned potential OrbMol-v2, 2 runs (10 atoms): 264 to 336 s each on 16 vCPUs (AMD EPYC, Intel Xeon).", "ωB97X-D3(BJ) saddle search and vibrations, and single points in four functionals, in PySCF (10 atoms): 3,664 s on 16 vCPUs (AMD EPYC).", "CCSD(T) in a triple-zeta basis, and MP2 in that and a quadruple-zeta one, in PySCF (10 atoms): 8,477 s on 32 vCPUs (AMD EPYC).", "CCSD(T) in a triple-zeta basis, and MP2 in that and a quadruple-zeta one, in PySCF, 4 runs (5 atoms): 122 to 423 s each on 8 vCPUs (AMD EPYC, Intel Xeon)."]}